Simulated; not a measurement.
{"material": "Cmcm La₃TaO₇(110) on R-3m YOF(0001)", "family": "junctions of semiconductors and insulators", "design": {"substrate": "YOF", "film": "La3TaO7", "fit": 1}, "method": "One abrupt interface between two stoichiometric slabs in vacuum, at 0 K, with the film strained to the substrate. Indices are on the axes of each space group's standard setting. Each crystal was relaxed beforehand in r²SCAN+rVV10 in VASP. The learned potential PET-MAD ranked its faces and endings, and with D3 chose the arrangement, and but for magnetic metals and some other magnets set the film's thinning and inner displacements and each slab's far face, which DFT holds as they are. r²SCAN+rVV10 in our DFT code (PAW, 480 eV, dipole correction) relaxed up to 6 Å on each side of the interface, and the same atoms of each slab alone, for up to three pairs of endings. The values are those of the pair with the highest work of separation less the cost of its two cuts, which is the potential's less what the bare slabs gain in DFT. Band edges are those of the unstrained bulk crystals in HSE06, plus any spin–orbit shift from r²SCAN in VASP, lined up by the atoms' potentials in each slab's middle, and followed to the interface along any field there.", "check_against_measurements": {"summary": "The valence offsets were compared with published measurements on 103 pairs, whatever face was measured, and the conduction offsets on 40, many of them derived from measured gaps. They were 0.91 and 0.93 eV off (root mean square). Half of the valence offsets were within 0.38 eV, but 19 missed by over 1 eV, and the worst by 3.9 eV. Sorted afterwards, those with a face that is said to be made neutral by a partly filled plane, or with a warning of a field, did no better than predicting no change, and those with a gap of over 6 eV were about 1.2 eV off. The work and the dipole are unchecked. About a fifth of the library was added after this comparison: most of its magnets, ordered alloys and semimetals, every crystal of over 24 atoms, and those with Pr, Nd or a noble gas.", "properties": {"valence offset": {"bar": "missed, with a mean error in a change of 0.92 eV, against a bar of 0.35 and 1.76 for predicting no change", "least_change_taken_as_resolved": "0.95 eV"}, "conduction offset": {"bar": "missed, with a mean error in a change of 0.70 eV, against a bar of 0.35 and 1.42 for predicting no change", "least_change_taken_as_resolved": "0.95 eV"}}}, "known_limit": "Our DFT code often warns that a k-mesh, which is shifted off Γ, lacks the crystal's symmetry. For 107 bulk crystals with that warning, the HSE06 gaps were within 0.1 eV of VASP's. Its effect on the slabs is untested.", "warnings": ["Nothing tests how far the two crystals would react in time, or whether this interface could be grown. Other faces, endings or oxygen contents can give very different values."], "caution": "Some of these results are doubtful; see the notes after them.", "substrate": {"formula": "YOF", "space_group": "R-3m", "lattice_lengths_A": [3.786, 3.786, 18.832], "face": "(0001)", "cells_in_the_ending": 1, "outer_planes_before_relaxing": "F, Y at 1.0 Å, O at 1.6 Å", "on_the_relaxed_bare_face": "each element's outermost atom lies at a depth of 0.0 Å for F, 1.1 Å for Y and 1.6 Å for O", "hse06_gap_eV": 6.66, "r2scan_rvv10_gap_without_spin_orbit_coupling_eV": 5.47, "spin_orbit_coupling_included": true, "bare_ionisation_energy_eV": 7.54, "bare_electron_affinity_eV": 0.88}, "film": {"formula": "La3TaO7", "space_group": "Cmcm", "lattice_lengths_A": [11.17, 7.529, 7.749], "face": "(110)", "cells_in_the_ending": 1, "outer_planes_before_relaxing": "O, La at 0.7 Å, La at 1.1 Å, O₃ at 1.8 Å (the cut goes through a plane of La₂, and leaves it partly filled, with La)", "on_the_relaxed_bare_face": "each element's outermost atom lies at a depth of 0.0 Å for O, 1.1 Å for La and 4.0 Å for Ta", "note": "The lattice lengths are the unstrained crystal's, and the bare levels the strained film's.", "hse06_gap_eV": 4.93, "r2scan_rvv10_gap_without_spin_orbit_coupling_eV": 3.94, "spin_orbit_coupling_included": true, "bare_ionisation_energy_eV": 5.56, "bare_electron_affinity_eV": 0.64}, "fit": "1 cell of La₃TaO₇(110) on 4 of YOF(0001), with [1-10] along [10-10], in 49.7 Å² and 138 atoms; the film is strained by −2.3% and −2.6% in the plane and +1.9% along its normal", "values": {"valence_offset_eV": 1.47, "conduction_offset_eV": -0.26, "work_of_separation_J_per_m2": 0.8, "shortest_distance_across_A": 2.19, "interface_dipole_eV": -0.5, "alignment": "straddling (type I), with the lower conduction edge in La₃TaO₇ and the higher valence edge in La₃TaO₇"}, "standard_errors": {"work_of_separation_J_per_m2": 0.06, "valence_offset_eV": 0.25, "conduction_offset_eV": 0.25, "interface_dipole_eV": 0.36, "shortest_distance_across_A": 0.02}, "definitions": {"valence_offset_eV": "The film's valence edge less the substrate's.", "conduction_offset_eV": "The film's conduction edge less the substrate's.", "work_of_separation_J_per_m2": "The energy to part the interface into two relaxed slabs, with the film still strained.", "shortest_distance_across_A": "The shortest distance between an atom of the substrate and one of the film.", "interface_dipole_eV": "How far joining raises the film's levels against the substrate's, from where a common vacuum level puts them.", "standard_errors": "Rough allowances for tied endings, a field in a slab, charge in r²SCAN's bands or a semimetal's gap on the k-mesh. They aren't statistical, and leave out the method's own error."}, "search": ["the learned potential PET-MAD, with D3's dispersion, relaxed 48 placings of 3 pairs of endings, and has a work of separation of 1.02 J/m² for this one", "YOF ends, before relaxing and in one cell of its face, in F, Y at 1.0 Å, O at 1.6 Å", "La₃TaO₇ ends, before relaxing and in one cell of its face, in O, La at 0.7 Å, La at 1.1 Å, O₃ at 1.8 Å (the cut goes through a plane of La₂, and leaves it partly filled, with La)"], "other_endings": ["in the same DFT with La₃TaO₇ ending in La, LaO at 0.6 Å, O₃ at 1.1 Å, LaO₃ at 2.8 Å (the cut goes through a plane of La₂, and leaves it partly filled, with La), which ranks 0.08 J/m² behind: valence offset +1.96 eV, conduction offset +0.23 eV, dipole −1.23 eV and work of separation 0.91 J/m², with a bare ionisation energy of 4.34 eV for La₃TaO₇ and O–Y nearest across (its joined cell's furthest atom, of La, moved 0.59 Å)", "in the same DFT with La₃TaO₇ ending in O, La at 0.5 Å, La at 1.0 Å, O at 1.6 Å (the cut goes through a plane of O₃, and leaves it partly filled, with O), which ranks 0.18 J/m² behind: valence offset +1.77 eV, conduction offset +0.03 eV, dipole −0.48 eV and work of separation 0.75 J/m², with a bare ionisation energy of 5.29 eV for La₃TaO₇ and O–Y nearest across (its joined cell's furthest atom, of O, moved 1.07 Å; less sure, for a field in a slab)", "another pair of endings ties with the first, in this ranking or in the potential's alone, so its values could have come first"], "bonding": "shortest distance across 2.19 Å (O–Y, the film's atom first); contacts within 1.17 times their covalent radii and 0.7 Å of both atoms' shortest: O–Y 2.0 per nm² at 2.19 Å, La–F 4.0 per nm² at 2.45–2.61 Å", "structure": {"cell_A": [[0.0, 6.558, 0.0], [-7.572, 0.0, 0.0], [0.0, 0.0, 53.76]], "symbols": "F Y O O Y F F Y O O Y F F Y O O Y F F Y O O Y F F Y O O Y F F Y O O Y F F Y O O Y F F Y O O Y F F Y O O Y F F Y O O Y F F Y O O Y F F Y O O Y F O La La O O O O O O La Ta Ta La O O O O O O O La La La La O O O O O O O La Ta Ta La O O O O O O O La La La La O O O O O O O La Ta Ta La O O O O O O La La O", "substrate_atoms": 72, "positions_from_the_learned_potential_A": [[-1.89, 1.1, 7.14], [-3.79, 2.19, 8.2], [-3.78, 0.0, 8.77], [-3.79, 2.19, 10.45], [-5.68, 3.28, 11.02], [-1.89, 1.09, 12.08], [-1.89, 3.28, 13.43], [-1.89, 1.09, 14.48], [-3.79, 2.19, 15.03], [-1.89, 1.09, 16.75], [-3.79, 2.19, 17.31], [-3.79, 0.0, 18.35], [-3.8, 2.2, 19.76], [-5.68, 3.29, 20.73], [-1.88, 1.09, 21.33], [-1.95, 3.24, 23.1], [-1.81, 1.11, 23.73], [-4.26, 2.51, 24.96], [-3.78, 4.38, 7.14], [-5.68, 5.46, 8.2], [-5.68, 3.28, 8.77], [-5.68, 5.47, 10.45], [-0.0, 0.0, 11.02], [-3.79, 4.37, 12.08], [-3.79, 6.56, 13.43], [-3.79, 4.37, 14.48], [-5.68, 5.46, 15.03], [-3.79, 4.37, 16.75], [-5.68, 5.46, 17.31], [-5.68, 3.28, 18.35], [-5.68, 5.46, 19.75], [-0.02, 6.55, 20.76], [-3.77, 4.42, 21.35], [-3.73, 0.06, 23.18], [-3.83, 4.41, 23.56], [-5.71, 5.41, 24.73], [-5.68, 1.1, 7.14], [-7.57, 2.19, 8.2], [-7.57, 0.0, 8.77], [-7.57, 2.19, 10.45], [-1.89, 3.28, 11.02], [-5.68, 1.09, 12.08], [-5.68, 3.28, 13.43], [-5.68, 1.09, 14.48], [-7.57, 2.19, 15.03], [-5.68, 1.09, 16.75], [-7.57, 2.19, 17.31], [-7.57, 0.0, 18.35], [-7.56, 2.19, 19.75], [-1.91, 3.26, 20.78], [-5.67, 1.06, 21.36], [-5.66, 3.29, 22.94], [-5.7, 1.1, 23.56], [-7.4, 2.26, 24.66], [-7.57, 4.38, 7.14], [-1.89, 5.46, 8.2], [-1.89, 3.28, 8.77], [-1.89, 5.47, 10.45], [-3.79, 0.0, 11.02], [-7.57, 4.37, 12.08], [-0.0, 6.56, 13.43], [-7.57, 4.37, 14.48], [-1.89, 5.46, 15.03], [-0.0, 4.37, 16.75], [-1.89, 5.46, 17.31], [-1.89, 3.28, 18.35], [-1.89, 5.46, 19.74], [-3.75, 0.02, 20.78], [-0.03, 4.36, 21.34], [-0.01, 6.53, 23.09], [-7.54, 4.32, 23.55], [-1.75, 5.14, 24.92], [-5.83, 4.91, 46.62], [-7.22, 3.78, 45.55], [-5.12, 6.54, 45.35], [-5.82, 2.13, 44.95], [-2.96, 6.26, 44.39], [-7.32, 5.93, 44.49], [-5.16, 5.11, 43.18], [-2.92, 3.55, 43.03], [-7.44, 3.58, 43.07], [-1.45, 1.65, 42.92], [-7.05, 5.48, 42.6], [-3.26, 5.43, 42.68], [-5.17, 2.52, 42.57], [-3.58, 0.81, 42.09], [-6.81, 0.81, 42.17], [-1.37, 5.73, 42.14], [-3.59, 5.06, 40.72], [-6.75, 5.05, 40.71], [-1.39, 1.95, 40.66], [-5.19, 2.19, 40.21], [-1.41, 4.19, 40.02], [-7.09, 0.91, 39.54], [-3.3, 0.91, 39.54], [-5.2, 4.19, 39.06], [-1.41, 6.19, 38.86], [-5.2, 6.43, 38.51], [-3.0, 3.33, 38.3], [-7.38, 3.35, 38.3], [-5.19, 2.66, 36.82], [-3.01, 1.06, 36.74], [-7.39, 1.06, 36.75], [-1.4, 5.81, 36.55], [-7.09, 2.96, 36.36], [-3.3, 2.96, 36.36], [-5.19, 0.11, 36.16], [-3.58, 4.86, 35.96], [-6.78, 4.86, 35.95], [-1.41, 3.24, 35.89], [-3.61, 2.58, 34.41], [-6.79, 2.57, 34.41], [-1.4, 6.05, 34.2], [-5.19, 6.29, 33.85], [-1.41, 1.73, 33.66], [-7.09, 5.01, 33.18], [-3.3, 5.01, 33.17], [-5.2, 1.73, 32.69], [-1.44, 3.68, 32.47], [-5.18, 3.97, 32.08], [-2.99, 0.83, 32.04], [-7.36, 0.84, 32.02], [-5.17, 0.18, 30.55], [-3.05, 5.12, 30.56], [-7.36, 5.12, 30.68], [-1.39, 3.42, 30.12], [-7.07, 0.48, 30.05], [-3.26, 0.44, 30.12], [-5.25, 4.28, 29.81], [-3.68, 2.34, 29.72], [-6.7, 2.36, 29.7], [-1.38, 0.86, 29.58], [-3.48, 0.02, 28.22], [-6.8, 6.18, 28.36], [-2.05, 3.82, 27.85], [-1.32, 5.9, 27.23], [-3.48, 2.19, 27.21], [-2.03, 1.11, 25.99]], "relaxed_positions_A": [[-1.89, 1.1, 7.14], [-3.79, 2.19, 8.2], [-3.78, 0.0, 8.77], [-3.79, 2.19, 10.45], [-5.68, 3.28, 11.02], [-1.89, 1.09, 12.08], [-1.89, 3.28, 13.43], [-1.89, 1.09, 14.48], [-3.79, 2.19, 15.03], [-1.89, 1.09, 16.75], [-3.79, 2.19, 17.31], [-3.79, 0.0, 18.35], [-3.8, 2.21, 19.73], [-5.68, 3.29, 20.73], [-1.88, 1.09, 21.29], [-1.95, 3.22, 23.07], [-1.81, 1.1, 23.77], [-4.26, 2.5, 24.92], [-3.78, 4.38, 7.14], [-5.68, 5.46, 8.2], [-5.68, 3.28, 8.77], [-5.68, 5.47, 10.45], [-0.0, 0.0, 11.02], [-3.79, 4.37, 12.08], [-3.79, 6.56, 13.43], [-3.79, 4.37, 14.48], [-5.68, 5.46, 15.03], [-3.79, 4.37, 16.75], [-5.68, 5.46, 17.31], [-5.68, 3.28, 18.35], [-5.68, 5.46, 19.72], [-0.02, 6.56, 20.77], [-3.77, 4.42, 21.33], [-3.73, 0.06, 23.13], [-3.81, 4.41, 23.56], [-5.7, 5.42, 24.66], [-5.68, 1.1, 7.14], [-7.57, 2.19, 8.2], [-7.57, 0.0, 8.77], [-7.57, 2.19, 10.45], [-1.89, 3.28, 11.02], [-5.68, 1.09, 12.08], [-5.68, 3.28, 13.43], [-5.68, 1.09, 14.48], [-7.57, 2.19, 15.03], [-5.68, 1.09, 16.75], [-7.57, 2.19, 17.31], [-7.57, 0.0, 18.35], [-7.55, 2.19, 19.72], [-1.9, 3.25, 20.78], [-5.67, 1.07, 21.33], [-5.65, 3.3, 22.92], [-5.69, 1.11, 23.55], [-7.39, 2.26, 24.61], [-7.57, 4.38, 7.14], [-1.89, 5.46, 8.2], [-1.89, 3.28, 8.77], [-1.89, 5.47, 10.45], [-3.79, 0.0, 11.02], [-7.57, 4.37, 12.08], [0.0, 6.56, 13.43], [-7.57, 4.37, 14.48], [-1.89, 5.46, 15.03], [0.0, 4.37, 16.75], [-1.89, 5.46, 17.31], [-1.89, 3.28, 18.35], [-1.89, 5.45, 19.7], [-3.75, 0.03, 20.78], [-0.03, 4.36, 21.33], [-0.01, 6.54, 23.06], [-7.55, 4.32, 23.55], [-1.77, 5.17, 24.84], [-5.84, 4.91, 46.67], [-7.23, 3.78, 45.6], [-5.13, 6.55, 45.39], [-5.83, 2.14, 44.99], [-2.97, 6.26, 44.43], [-7.33, 5.93, 44.53], [-5.17, 5.11, 43.22], [-2.93, 3.56, 43.07], [-7.45, 3.58, 43.11], [-1.47, 1.65, 42.96], [-7.06, 5.48, 42.64], [-3.28, 5.44, 42.72], [-5.18, 2.52, 42.61], [-3.59, 0.81, 42.13], [-6.82, 0.81, 42.21], [-1.39, 5.74, 42.18], [-3.6, 5.06, 40.77], [-6.77, 5.05, 40.75], [-1.4, 1.96, 40.7], [-5.2, 2.19, 40.26], [-1.42, 4.2, 40.06], [-7.1, 0.91, 39.58], [-3.31, 0.92, 39.58], [-5.21, 4.19, 39.1], [-1.42, 6.19, 38.9], [-5.21, 6.43, 38.55], [-3.01, 3.34, 38.34], [-7.39, 3.36, 38.34], [-5.21, 2.67, 36.86], [-3.02, 1.06, 36.79], [-7.4, 1.07, 36.79], [-1.42, 5.82, 36.59], [-7.1, 2.96, 36.4], [-3.31, 2.96, 36.4], [-5.2, 0.11, 36.2], [-3.59, 4.87, 36.0], [-6.79, 4.86, 36.0], [-1.42, 3.25, 35.93], [-3.62, 2.59, 34.46], [-6.81, 2.58, 34.46], [-1.41, 6.05, 34.24], [-5.2, 6.29, 33.89], [-1.42, 1.73, 33.7], [-7.1, 5.01, 33.22], [-3.31, 5.01, 33.22], [-5.21, 1.73, 32.74], [-1.46, 3.68, 32.49], [-5.19, 3.97, 32.1], [-2.98, 0.85, 32.03], [-7.39, 0.86, 32.02], [-5.18, 0.18, 30.56], [-3.05, 5.12, 30.54], [-7.38, 5.11, 30.7], [-1.4, 3.4, 30.17], [-7.09, 0.48, 30.07], [-3.28, 0.44, 30.14], [-5.28, 4.28, 29.84], [-3.68, 2.35, 29.69], [-6.72, 2.35, 29.7], [-1.39, 0.84, 29.57], [-3.49, 0.04, 28.21], [-6.82, 6.13, 28.37], [-2.03, 3.8, 27.82], [-1.34, 5.9, 27.31], [-3.48, 2.18, 27.22], [-2.02, 1.1, 25.96]], "largest_force_eV_per_A": 0.066}, "notes_on_the_results": {"warnings": ["In the slab of La₃TaO₇, the elements' potentials have shifted from the bulk's by amounts that differ by 0.29 eV, and their mean places its edges.", "La₃TaO₇'s bare levels, and so the dipole, are those of its partly filled plane, and may be far from a real surface's. So may the line-up, where the crystals hardly bond."]}, "run_times": ["structure search with the learned potential PET-MAD and D3 (138 atoms): 580 s on 16 vCPUs (AMD EPYC).", "r²SCAN+rVV10 potentials and edges of a bulk crystal in our DFT code, 2 runs (6 to 22 atoms): 7 to 11 s each on 16 vCPUs (AMD EPYC).", "HSE06 band edges of a bulk crystal in our DFT code (6 atoms): 9 s on 16 vCPUs (AMD EPYC).", "HSE06 band edges of a bulk crystal in our DFT code (22 atoms): 7 s on 60 vCPUs (AMD EPYC).", "r²SCAN+rVV10 relaxation of a slab in our DFT code, 6 runs (66 to 138 atoms): 38 to 382 s each on 16 vCPUs (AMD EPYC, Intel Xeon).", "r²SCAN+rVV10 single point of a slab in our DFT code, 7 runs (66 to 138 atoms): 17 to 324 s each on 16 vCPUs (AMD EPYC, Intel Xeon).", "r²SCAN+rVV10 relaxation of a slab in our DFT code (138 atoms): 3,309 s on 16 vCPUs (Intel Xeon)."]}